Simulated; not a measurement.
{"formula": "Fr2AgF4", "space_group": "Cmce", "property": "magnetic ground state among collinear orders", "method": {"name": "r²SCAN", "program": "dft", "known_error": "On insulators without a U in our tests, it told rightly whether a magnet has a net moment or is an antiferromagnet in 124 of 135, missed measured ordered moments by 0.4 μB on average, and gave an order to 9 of 22 that really have none."}, "notes": ["The moments are spins alone, and a site's is that within a sphere whose radius is about 0.4 of its atom's shortest bond.", "A label such as F1 counts that element's sites, in the structure's order.", "The values with spin–orbit coupling rest on a further run, with no atom moved and the spins started along c. All the others leave it out.", "Nearly all the compounds of Fr from which the hull is built are copies of like elements' compounds, so a missing competing phase is likelier than usual."], "caution": "Some of these results are doubtful; see the notes after them.", "structure": {"cell": {"a": 14.652, "b": 6.524, "c": 6.524}, "sites": [["Fr", "8d", 0.3562, 0, 0], ["Ag", "4a", 0, 0, 0], ["F", "8d", 0.1452, 0, 0], ["F", "8f", 0, 0.2285, 0.2285]], "relaxed_in": "r²SCAN", "starting_structure": "a guess, made by putting other elements into another crystal's structure, with its cell estimated from like compounds, by learned potentials and a fit to DFT's volumes"}, "values": {"magnetic_order": "ferromagnetic", "kind_of_order_is_decided_in_this_method": false, "net_moment_μB_per_formula_unit": 1.0, "magnetisation_T": 0.075, "site_moments_μB": {"Ag": 0.56, "F1": 0.11, "F2": 0.11}, "with_spin_orbit": {"sizes_of_spin_moments_μB": {"Ag": 0.56}, "net_spin_moment_μB_per_formula_unit": 0.99}, "without_it_on_the_same_k_points": {"sizes_of_spin_moments_μB": {"Ag": 0.56}, "net_spin_moment_μB_per_formula_unit": 1.0}, "list_of_orders": [{"order": "spins opposed in none of the Ag–Ag pairs at 4.61 Å and all at 8.02 Å", "energy_meV_per_magnetic_atom": 0.0}, {"order": "parallel spins", "energy_meV_per_magnetic_atom": 0}, {"order": "spins opposed in 1/4 of the Ag–Ag pairs at 4.61 Å and 1/4 at 8.02 Å", "energy_meV_per_magnetic_atom": 3.6}, {"order": "spins opposed in half of the Ag–Ag pairs at 4.61 Å and half at 8.02 Å", "energy_meV_per_magnetic_atom": 7.2}, {"order": "spins opposed in all of the Ag–Ag pairs at 4.61 Å and all at 8.02 Å", "energy_meV_per_magnetic_atom": 22}]}, "ground_state": {"method": "r²SCAN", "program": "dft", "energy_above_hull_meV_per_atom": 0}, "notes_on_the_results": {"notes": ["By their coarse meshes of k-points, the list's energies can be several meV off.", "The magnetic order is undecided, since the lowest states are too close to rank with confidence. One of them has opposed spins and no net moment, and the values are for another. The pairs that F bridges at over 140° are Ag–F–Ag at 4.61 Å (180°).", "This is the lowest state found from ten collinear starts. The list's distances and energies, per Ag, are from rougher runs with fewer k-points, on the structure relaxed from parallel spins. With the full k-points, and relaxed only where that promised a gain, the best other state lies 0.1 meV per Ag higher. In the rougher runs, an opposed order at +3.6 meV per Ag has a gap in r²SCAN that is 0.08 eV wider than parallel spins'. The list leaves out further states, from +7.3 up.", "Without a U, the gap in r²SCAN of a compound with moments on an open d shell can be several times too narrow."]}}